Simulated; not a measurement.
{"film": "amorphous In–Ga–Zn oxide (In:Ga:Zn = 1:3:6)", "defect": "an oxygen vacancy", "series": "Oxygen vacancies in amorphous In–Ga–Zn oxide (In:Ga:Zn = 1:3:6), from site to site", "method": "Plane-wave PAW DFT in our DFT code, at the one k-point (¼, ¼, ¼) and at the film's own fixed lattice. r²SCAN found the structures, with the middle of a smooth cutoff at 330 eV in the searches and then at 540 eV. HSE06, DD-PBE0 and HISS are single points at those structures, at 510 eV. DD-PBE0 has 1/ε∞ = 0.288 of exact exchange, by the film's calculated ε∞, and HISS is a double range-separated hybrid. An even number of electrons was relaxed without spin, and then tested for a lower magnetic state in r²SCAN, but in the hybrids only at saddles with a narrow gap. \"HSE06, relaxed\" is no single point, but has each structure converged again in HSE06. At each charge DFT relaxed starting structures about the site, and for a full shell that stayed there a learned potential proposed more. The lowest form at the site was taken, which needn't be the lowest in the cell. Where hops were searched, it then settled, step by step, into any lower minimum that it reaches with its electrons kept, either over less than 0.2 eV or, if that minimum is no hop away, by a way no higher than its lowest hop. Values are for the settled form unless they say otherwise. A vacancy lies at that O site of the perfect film which is left over when all O are matched to those by the least movement, so it can move while trapped electrons stay on some of the same metals. An ionised one often settles at another site, and its main level then includes that move. Annealing, which wasn't done, would let an ionised one find lower sites and the glass close up further about it, and so raise its levels. A hop moves an O or H by over 1.5 Å to another site, or changes what an H is bonded to. It keeps any trapped electrons at every minimum and saddle on its way, and in r²SCAN has a barrier back of at least 0.15 eV. Its barrier is r²SCAN's highest saddle over the start, with no zero-point energy or correction for images. Where it has several, those within 0.1 eV of that one were tested too, and some lower ones, as where its prefactor is large. Its rate adds the waiting time over any of them that lengthens the wait by a quarter or more in some method. An untested one may still be the slowest. A rate is along that one way, and counts no time in any minimum but the start. A hop's end may fall further. A single hop may be undone, so these aren't the activation energies of diffusion. Climbing-image nudged elastic bands (NEBs) ran towards the likeliest neighbouring minima. A saddle was sought at each hump, and any that converged was relaxed down both sides, until saddles, or NEBs with no hump, joined the two ends, or a few rounds had run. The lowest hops found are given, with each sort of end in turn. Rates are from harmonic transition-state theory with quantum modes and no thermal expansion, times Skodje and Truhlar's tunnelling factor for a parabolic barrier. A prefactor is one saddle's rate divided by exp(−barrier/kT), so it includes the zero-point energy, which the barrier leaves out. Every method's rate has r²SCAN's prefactor, in which any other mode within 15 cm⁻¹ of zero counts as 15. The modes are the whole cell's, at the lower cutoff. Structures and charges are r²SCAN's. In, Ga and Zn count as bonded to O within 2.65, 2.35 and 2.5 Å, and to H within 2.45, 2.2 and 2.25. A bond to O is broken or made if it passes that by 0.15 Å on both sides. Coordinates are in Å from the O, the vacant site, the H or the middle of two H.", "film's_making": "The film is modelled by 8 cubic, periodic and stoichiometric cells of 154 atoms, with no surface and no hydrogen of their own. A learned potential cooled each from a melt, at 10 K/ps from 1,900 to 700 K, at no pressure. r²SCAN relaxed the cells to zero pressure, though a cube keeps a shear stress of about 1 GPa, and aged them: it put a vacancy (neutral, and +2) or a proton at each O, or a hydride beside each metal atom, relaxed, undid that and relaxed again, and kept any form that was over 0.04 eV lower with no O–O or metal–metal bond. A wider search can still find lower ones. A sputtered or ALD film isn't made so, and its structure may differ.", "known_errors": "At 34 sites r²SCAN's search was repeated with twice the effort and another seed. Of their 50 lowest barriers, 37 stayed within 0.05 eV. The rest moved by a median of 24%, and three several-fold, mostly as the defect began in another form. At the full cutoff and with opposite finite differences, 12 hops' r²SCAN prefactors moved by 0.08 of a decade (root mean square; 20%), but the harmonic approximation itself wasn't tested. Converged again in cells eight times as large, in r²SCAN at the lower cutoff, 61 barriers moved by 0.10 eV (root mean square; 12% of their mean), and most where the defect rearranges the film widely. Nine more had saddles whose filled level lay over r²SCAN's conduction edge or within 0.3 eV of it, and at least four of those ionised. Even with their electrons kept at the defect, the nine fell by 25% on average (17% in HSE06 at those structures), and two by over 75%. At the same structures, 31 r²SCAN barriers differed in VASP by 0.05 eV (root mean square; 6%). Against the RPA at the same structures, 36 barriers of defects with H were on average 12% lower in r²SCAN, and 7 to 8% in HSE06 and DD-PBE0, while HISS's scattered by 12%. For 24 of bare vacancies, the root mean square difference was 5% in HSE06 and DD-PBE0, 10% in r²SCAN and 14% in HISS. ", "lab_check": "We found no measured barrier or rate that is known to be this defect's, so these values are unchecked. Models of films' anneals and transistors' drift that were built on like calculations have missed their tests against measurements.", "cell": {"atoms": "In7 Ga21 Zn42 O84", "side_Å": 12.47, "film's_density_g/cm³": 5.44}, "site": "cell 4, site 108 (InGa2Zn), an O that was chosen at random, apart from its cell's others, but its defect then led to a lower form of the cell, in which it needn't be a typical one", "charges": [{"charge": "+2", "start": {"vacant_O_site_in_the_perfect_film,_which_isn't_the_chosen_one": {"its_metals_(and_how_many_O_each_has)": "Zn at 1.88 Å (4 O), Zn at 1.99 Å (4 O), In at 2.05 Å (6 O)", "Bader_charge_e": -1.25, "electron's_potential_energy_over_the_mean_at_O_eV": 0.74}}, "search": "17 relaxations at neighbouring places, 68 NEBs and 69 saddles", "hops": [{"hop": "the vacancy moves", "saddles_on_the_way": 4, "film's_change": {"furthest_move": "O by 1.92 Å", "move_over_0.5_Å": "4 O and 5 Zn", "bonds_broken": "1 Ga–O and 6 Zn–O", "bonds_made": "1 In–O, 1 Ga–O and 5 Zn–O"}, "saddle": {"its_unstable_mode_moves_most": "O", "moving_O's_metals": "Zn at 1.79 Å (3 O), Zn at 1.89 Å (4 O), Zn at 2.40 Å (5 O)", "atoms_within_3.5_Å_of_the_moving_O_xyz": "O 0.00 0.00 0.00; Zn 0.22 -0.94 1.51; Zn -0.14 -0.98 -1.61; Zn -0.36 2.34 0.38; Ga -2.54 -0.14 0.57; O 1.46 2.26 -0.47; O -1.85 1.54 1.29; In 2.66 0.54 -0.62; O -0.64 0.57 -2.76; O 1.85 -1.18 -1.95; Zn 0.42 2.20 -2.29; O -2.68 -1.73 -0.49; Zn -2.30 1.34 -2.08; O 0.02 -0.31 3.37; O -1.22 2.91 -1.38; O 0.21 -2.65 2.22", "imaginary_wavenumber_cm⁻¹": 170}, "end": {"metals_about_the_emptied_site": "GaZn2"}, "end_over_the_start_eV": {"r²SCAN": 0.42, "HSE06": 0.46, "DD-PBE0": 0.48, "HISS": 0.58, "HSE06, relaxed": 0.47}, "barrier_eV": {"r²SCAN": 0.77, "HSE06": 0.87, "DD-PBE0": 0.92, "HISS": 1.14, "HSE06, relaxed": 0.87}, "barrier's_range_across_methods": {"eV": 0.36, "percent_of_their_mean": 40}, "repeats": [{"method": "Exact exchange with RPA correlation in our DFT code, on r²SCAN's orbitals, with a screening cutoff of 200 eV and at the same k-point and structures. The program warns of so coarse a mesh, but in one InGaZnO₄ cell a 2×2×2 one moved a level and two barriers by under 0.01 eV (about 1% of a barrier).", "barrier_eV": 0.86}], "zero-point_change_eV": -0.06, "rates": {"100 °C": {"prefactor_THz": 45.0, "log10_of_the_rate_per_second": {"r²SCAN": 3.2, "HSE06": 2.0, "DD-PBE0": 1.2, "HISS": -1.7, "HSE06, relaxed": 1.9}, "range_in_decades": 4.9}, "250 °C": {"prefactor_THz": 35.0, "log10_of_the_rate_per_second": {"r²SCAN": 6.1, "HSE06": 5.2, "DD-PBE0": 4.7, "HISS": 2.6, "HSE06, relaxed": 5.2}, "range_in_decades": 3.5}, "400 °C": {"prefactor_THz": 31.0, "log10_of_the_rate_per_second": {"r²SCAN": 7.7, "HSE06": 7.0, "DD-PBE0": 6.6, "HISS": 5.0, "HSE06, relaxed": 7.0}, "range_in_decades": 2.7}}}, {"hop": "the vacancy moves", "saddles_on_the_way": 5, "film's_change": {"furthest_move": "O by 2.77 Å", "move_over_0.5_Å": "8 O, 4 Zn and 1 In", "bonds_broken": "1 In–O and 5 Zn–O", "bonds_made": "1 In–O and 7 Zn–O"}, "saddle": {"its_unstable_mode_moves_most": "O", "moving_O's_metals": "Zn at 1.85 Å (3 O), Zn at 1.88 Å (4 O), Zn at 2.05 Å (4 O)", "atoms_within_3.5_Å_of_the_moving_O_xyz": "O 0.00 0.00 0.00; Zn -1.84 0.17 -0.13; Zn 1.55 -0.32 1.01; Zn 0.81 1.68 -0.84; O 1.44 0.54 -2.23; In -0.71 -2.38 -1.25; O -2.25 -0.87 -1.70; O 2.95 -0.99 -0.20; O -2.79 1.24 0.98; O 1.94 -1.79 2.14; Zn -1.57 2.20 2.07", "imaginary_wavenumber_cm⁻¹": 107}, "end": {"metals_about_the_emptied_site": "InZn3"}, "end_over_the_start_eV": {"r²SCAN": 0.24, "HSE06": 0.3, "DD-PBE0": 0.32, "HISS": 0.4, "HSE06, relaxed": 0.3}, "barrier_eV": {"r²SCAN": 1.24, "HSE06": 1.3, "DD-PBE0": 1.34, "HISS": 1.44, "HSE06, relaxed": 1.31}, "barrier's_range_across_methods": {"eV": 0.2, "percent_of_their_mean": 15}, "zero-point_change_eV": -0.01, "rates": {"100 °C": {"prefactor_THz": 2.6, "log10_of_the_rate_per_second": {"r²SCAN": -4.4, "HSE06": -5.1, "DD-PBE0": -5.6, "HISS": -7.1, "HSE06, relaxed": -5.2}, "range_in_decades": 2.7}, "250 °C": {"prefactor_THz": 2.5, "log10_of_the_rate_per_second": {"r²SCAN": 0.4, "HSE06": -0.1, "DD-PBE0": -0.5, "HISS": -1.5, "HSE06, relaxed": -0.2}, "range_in_decades": 1.9}, "400 °C": {"prefactor_THz": 2.5, "log10_of_the_rate_per_second": {"r²SCAN": 3.1, "HSE06": 2.7, "DD-PBE0": 2.4, "HISS": 1.6, "HSE06, relaxed": 2.6}, "range_in_decades": 1.5}}}, {"hop": "the vacancy moves", "saddles_on_the_way": 2, "at_the_highest": "a rearrangement on the way", "film's_change": {"furthest_move": "O by 1.72 Å", "move_over_0.5_Å": "4 O, 5 Zn and 1 Ga", "bonds_broken": "1 Ga–O and 5 Zn–O", "bonds_made": "1 Ga–O and 4 Zn–O"}, "saddle": {"its_unstable_mode_moves_most": "O", "moving_O's_metals": "Ga at 1.84 Å (4 O), In at 2.06 Å (5 O)", "atoms_within_3.5_Å_of_the_moving_O_xyz": "O 0.00 0.00 0.00; Ga -0.13 -1.42 -1.16; In 0.04 2.06 0.12; Zn 2.57 -0.74 -0.04; O 1.72 -1.49 -1.61; Zn -1.92 0.38 2.06; O -1.19 -2.58 -0.16; O 0.22 2.16 -2.09; O -1.14 2.08 1.92; Zn -3.11 0.32 -0.94", "imaginary_wavenumber_cm⁻¹": 134}, "end": {"metals_about_the_emptied_site": "InGa2Zn"}, "end_over_the_start_eV": {"r²SCAN": 1.17, "HSE06": 1.23, "DD-PBE0": 1.28, "HISS": 1.36, "HSE06, relaxed": 1.24}, "barrier_eV": {"r²SCAN": 1.36, "HSE06": 1.44, "DD-PBE0": 1.47, "HISS": 1.54, "HSE06, relaxed": 1.45}, "barrier's_range_across_methods": {"eV": 0.18, "percent_of_their_mean": 12}, "zero-point_change_eV": -0.03, "rates": {"100 °C": {"prefactor_THz": 56.0, "log10_of_the_rate_per_second": {"r²SCAN": -4.6, "HSE06": -5.6, "DD-PBE0": -6.1, "HISS": -7.0, "HSE06, relaxed": -5.8}, "range_in_decades": 2.4}, "250 °C": {"prefactor_THz": 53.0, "log10_of_the_rate_per_second": {"r²SCAN": 0.6, "HSE06": -0.1, "DD-PBE0": -0.5, "HISS": -1.1, "HSE06, relaxed": -0.2}, "range_in_decades": 1.7}, "400 °C": {"prefactor_THz": 52.0, "log10_of_the_rate_per_second": {"r²SCAN": 3.5, "HSE06": 3.0, "DD-PBE0": 2.7, "HISS": 2.2, "HSE06, relaxed": 2.9}, "range_in_decades": 1.3}}}]}, {"charge": "0", "start": {"vacant_O_site_in_the_perfect_film": {"its_metals_(and_how_many_O_each_has)": "Ga at 1.87 Å (4 O), Ga at 1.91 Å (4 O), Zn at 1.98 Å (4 O), In at 2.51 Å (6 O)", "Bader_charge_e": -1.33, "electron's_potential_energy_over_the_mean_at_O_eV": -0.67}, "trapped_electrons": {"of_the_highest_filled_level": "Ga with 3 O has 11% (and gains 0.59 e), Ga with 3 O has 9% (and gains 0.51 e), Zn with 3 O has 7% (and gains 0.21 e)", "closest_of_those_metals": "Ga–Ga at 2.51 Å, against 2.98 in the perfect film"}}, "search": "13 relaxations at neighbouring places, 18 NEBs and 21 saddles", "ionising": "It can give electrons to the conduction band. In r²SCAN the lowest such way found has its top 0.90 eV over the start. That is only an upper bound, and has no rate, since the band lies well over its true edge at this k-point.", "hops": [{"hop": "the vacancy moves", "saddles_on_the_way": 3, "film's_change": {"furthest_move": "O by 3.11 Å", "move_over_0.5_Å": "2 O and 2 Zn", "bonds_broken": "1 In–O and 2 Zn–O", "bonds_made": "2 Ga–O and 5 Zn–O"}, "saddle": {"its_unstable_mode_moves_most": "O", "moving_O's_metals": "Ga at 1.93 Å (4 O), Zn at 2.12 Å (4 O), Zn at 2.14 Å (4 O), In at 2.15 Å (5 O)", "atoms_within_3.5_Å_of_the_moving_O_xyz": "O 0.00 0.00 0.00; Ga 0.53 -1.48 -1.12; Zn -1.89 0.22 -0.92; Zn -1.11 0.14 1.82; In 0.82 1.96 0.29; O -0.47 -2.67 -0.06; O -0.42 1.92 2.05; O -2.74 0.40 0.77; O 1.14 1.97 -1.82; Ga 0.32 0.68 -2.90; O 2.40 -1.54 -1.54", "imaginary_wavenumber_cm⁻¹": 126}, "end": {"trapped_electrons": {"of_the_highest_filled_level": "In with 3 O has 36% (and gains 0.96 e), Zn with 3 O has 4% (and gains 0.08 e)", "closest_of_those_metals": "In–Zn at 3.02 Å, against 3.07 in the perfect film"}, "metals_about_the_emptied_site": "InZn2"}, "end_over_the_start_eV": {"r²SCAN": -0.68, "HSE06": -0.59, "DD-PBE0": -0.62, "HISS": -0.65, "HSE06, relaxed": -0.59}, "barrier_eV": {"r²SCAN": 0.83, "HSE06": 1.14, "DD-PBE0": 1.25, "HISS": 1.47, "HSE06, relaxed": 1.17}, "barrier's_range_across_methods": {"eV": 0.64, "percent_of_their_mean": 55}, "zero-point_change_eV": -0.07, "other_saddles_that_slow_it": [{"over_r²SCAN's_highest_eV": {"r²SCAN": -0.2, "HSE06": -0.4, "DD-PBE0": -0.49, "HISS": -0.62}, "imaginary_wavenumber_cm⁻¹": 62, "zero-point_change_eV": -0.05, "prefactor_THz": {"100 °C": 19.0, "250 °C": 16.0, "400 °C": 15.0}}], "rates": {"100 °C": {"prefactor_THz": 250.0, "log10_of_the_rate_per_second": {"DD-PBE0": -2.5, "HISS": -5.5}, "range_in_decades": 2.9}, "250 °C": {"prefactor_THz": 200.0, "log10_of_the_rate_per_second": {"DD-PBE0": 2.2, "HISS": 0.1}, "range_in_decades": 2.1}, "400 °C": {"prefactor_THz": 190.0, "log10_of_the_rate_per_second": {"DD-PBE0": 4.9, "HISS": 3.3}, "range_in_decades": 1.6}}, "notes": ["At the saddle, in r²SCAN, HSE06 and relaxed HSE06, the highest filled level lies over the conduction edge or within 0.3 eV of it, so in a larger cell the band may take its electrons.", "Its rates count the other saddle given too, while the barrier and the prefactor beside them are those of r²SCAN's highest alone. A height over it is from single points at both saddles, as the search left them, with spin tested only at a narrow gap."]}], "notes": ["Its first way out only rearranged the O about it, while its electrons stayed on the same two metals. The search went on past such minima, and counted them as its own site."]}], "note_on_the_runs": "A run of rough relaxations has up to four, with the time of all and the steps of the longest.", "run_times": ["rough r²SCAN relaxations of a search, in our DFT code, 7 runs (153 atoms): 41 to 551 s each on 8 vCPUs (AMD EPYC, Intel Xeon).", "rough r²SCAN bands, with their saddles and descents, in our DFT code, 65 runs (153 atoms): 160 to 1,743 s each on 8 vCPUs (AMD EPYC, Intel Xeon).", "rough r²SCAN relaxations of a search, in our DFT code, 10 runs (153 atoms): 10 to 33 s each on one H100.", "rough r²SCAN bands, with their saddles and descents, in our DFT code, 112 runs (153 atoms): 10 to 76 s each on one H100.", "r²SCAN saddle search and single point, in our DFT code, 5 runs (153 atoms): 13 to 16 s each on one H100.", "single points in HSE06, DD-PBE0, HISS, with the search for lower states, in our DFT code, 8 runs (153 atoms): 35 to 115 s each on one H100.", "HSE06 saddle search and single point, in our DFT code, 4 runs (153 atoms): 25 to 37 s each on one H100.", "r²SCAN relaxation and single point, in our DFT code, 4 runs (153 atoms): 12 to 14 s each on one H100.", "HSE06 relaxation and single point, in our DFT code, 4 runs (153 atoms): 20 to 26 s each on one H100.", "the whole cell's rough r²SCAN force constants, by finite differences, in our DFT code, 7 runs (153 atoms): 128 to 214 s each on one H100.", "single point with r²SCAN, then the RPA, in our DFT code, 3 runs (153 atoms): 72 to 80 s each on one H100.", "rough r²SCAN relaxations of a search, in our DFT code, 4 runs (153 atoms): 378 to 665 s each on 4 vCPUs (AMD EPYC, Intel Xeon).", "single points in r²SCAN, HSE06, DD-PBE0, HISS, with the search for lower states, in our DFT code, 3 runs (153 atoms): 42 to 119 s each on one H100."]}